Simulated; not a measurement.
{"property": "nucleation of a metal on a surface: a small cluster, flat against heaped", "metal": "Fe", "atoms": 2, "substrate": "graphene", "series": ["Fe clusters on graphene, by the number of atoms", "Clusters of 2 atoms on graphene, by the metal", "Clusters of 2 Fe atoms, by the substrate"], "slab": "It's one free-standing layer. Its cell has 50 atoms.", "method": "Plane-wave PAW DFT, with a dipole correction, a 4×4 k-mesh and 0.05 eV of Gaussian smearing, from which the energies are extrapolated to none. r²SCAN+rVV10 (cutoff 510 eV) chose the structures. PBEsol (420 eV) and rev-vdW-DF2 (420 eV) relaxed those again wherever they give a value, with no wider search. Each of these has its own lattice constant. In the DFT code each final energy had a search for lower electronic states with collinear spins, which doesn't try every magnetic order. There is no spin–orbit, zero-point or thermal term, and no vibrations were calculated. The free atom is in each method's lowest state, which needn't be the real atom's.", "search": "The learned potentials PET-MAD-S v1.6.0 and PET-OMat-S v1.0.0 (with D3) and a third one relaxed 350 random, grown and altered starts, and any that split or came within 4.3 Å of its periodic image was dropped. r²SCAN+rVV10 at 450 eV on a 2×2 k-mesh shifted off Γ began to relax 13 of their low structures, and went on with 7, of which 3 had the full settings. A potential also chose some of the relaxations' steps, but every structure here ends on DFT's own forces (at most 0.06 eV/Å, or 0.08 in the other relaxed methods).", "definitions": "A cluster is heaped if an atom sits on top of others, or stands over 1.2 Å above one and clearly further from the slab, so an upright one counts. Any other is called flat, and can be tilted, puckered or even three-dimensional. Either may be a saddle. One under which a bond of the slab has parted counts apart, as reacted. Reactions, alloying and defects weren't searched for. But for their difference, the energies are of the lower of flat and heaped, and a positive binding is a gain.", "known_errors": "This method missed our own marks against measurements. In r²SCAN+rVV10, dimers' binding on metals had a median error of 47% (0.09 eV; always guessing the measured median gives 34%), too strong in 6 of 14, with the right sign in 10 of 11 changes over 0.1 eV. Lone atoms' binding, nearly all on metals, had a median error of 26% (0.53 eV; always guessing the measured median gives 15%), too strong in 21 of 26, with the right sign in 48 of 62 changes over 0.1 eV. Whether the flat cluster of six is the lower gave the observed wetting in 50 of 59 pairs, and wrongly said 'wets' in 9 and 'does not wet' in 0, while guessing that metals alone are wetted gets 50. No nitride, silica or passivated face was among these. A search of twice the effort from another seed, on 25 random pairs of this sort, ended over 0.1 eV lower for 8 of 129 structures and as much higher for 1 (by at most 1.2 eV, or 11% of that one's binding against free atoms). It found 6 forms that the first hadn't, and missed 3. With a denser mesh (and a metal one layer thicker) or a wider sheet, the binding per atom of 12 clusters of four against free atoms moved by at most 0.09 eV (2%). Heaped less flat moved by at most 0.11 eV (10% of its mean size), but for one case whose new search missed the lowest heap, by 2.0 eV.", "energies_eV": {"heaped less flat, for the whole cluster (positive if flat is lower)": {"r²SCAN+rVV10": -0.04, "PBEsol": -0.07, "rev-vdW-DF2": -0.4}, "binding per atom, against lone adatoms": {"r²SCAN+rVV10": 0.77, "PBEsol": 0.6, "rev-vdW-DF2": 0.86}, "binding of the last atom, against a lone adatom": {"r²SCAN+rVV10": 1.54, "PBEsol": 1.21, "rev-vdW-DF2": 1.72}, "energy per atom over the bulk metal": {"r²SCAN+rVV10": 3.46, "PBEsol": 3.6, "rev-vdW-DF2": 3.31}, "binding per atom, against free atoms": {"r²SCAN+rVV10": 1.42, "PBEsol": 2.05, "rev-vdW-DF2": 1.73}}, "agreement_on_the_sign": {"heaped less flat, for the whole cluster (positive if flat is lower)": "too close to tell, as a value is within 0.05 eV of zero", "binding per atom, against lone adatoms": "all 3 methods agree"}, "structures_in_r²SCAN+rVV10": {"surface_cell_ang": [[12.27, 0.0], [6.14, 10.63]], "flat": {"shape": "a line", "raised_atoms": 0, "distances_between_neighbours_ang": [2.39], "each_atom's_nearest_in_the_slab_ang": ["C 2.25, C 2.25, C 2.27, C 2.27, C 2.30, C 2.30", "C 2.25, C 2.25, C 2.27, C 2.27, C 2.30, C 2.30"], "heights_over_the_clean_slab's_highest_atom_but_H_ang": [1.7, 1.7], "largest_move_of_a_slab_atom_but_H_ang": 0.12, "bader_charge_e": 0.95, "atoms'_Hirshfeld_moments_muB": [3.3, 3.3], "moment_of_the_cell_muB": 6.4, "work_function_eV": 3.77, "binding_within_the_cluster_lifted_off_and_frozen_eV": 1.75, "binding_of_that_frozen_cluster_to_the_slab_eV": 1.06, "distance_to_its_periodic_image_ang": 9.9, "atoms_from_its_middle_ang": ["Fe -1.20 0.00 0.00", "Fe 1.20 0.00 0.00"], "nearest_slab_atoms_ang": ["C -2.47 0.71 -1.72", "C 2.46 -0.71 -1.72", "C -2.47 -0.71 -1.72", "C 2.46 0.71 -1.72", "C -1.23 1.43 -1.76", "C -1.23 -1.43 -1.76", "C 1.23 -1.43 -1.76", "C 1.23 1.43 -1.76", "C 0.00 -0.72 -1.83", "C 0.00 0.72 -1.82", "C 3.70 -1.42 -1.68", "C -3.70 -1.42 -1.68", "C -3.70 1.43 -1.68", "C 3.70 1.43 -1.68", "C -1.23 -2.85 -1.73", "C 1.23 -2.85 -1.73", "C -1.23 2.85 -1.73", "C 1.23 2.85 -1.73"]}, "heaped": {"shape": "a line", "raised_atoms": 1, "distances_between_neighbours_ang": [2.11], "each_atom's_nearest_in_the_slab_ang": ["C 4.14", "C 2.27, C 2.28, C 2.31, C 2.31, C 2.31, C 2.31"], "heights_over_the_clean_slab's_highest_atom_but_H_ang": [3.89, 1.78], "largest_move_of_a_slab_atom_but_H_ang": 0.04, "bader_charge_e": 0.37, "atoms'_Hirshfeld_moments_muB": [3.6, 2.6], "moment_of_the_cell_muB": 6.0, "work_function_eV": 3.87, "binding_within_the_cluster_lifted_off_and_frozen_eV": 1.73, "binding_of_that_frozen_cluster_to_the_slab_eV": 1.11, "distance_to_its_periodic_image_ang": 12.3, "atoms_from_its_middle_ang": ["Fe 0.00 0.00 1.06", "Fe 0.00 0.00 -1.06"], "nearest_slab_atoms_ang": ["C 1.23 0.71 -2.83", "C -1.23 -0.72 -2.83", "C 0.00 1.42 -2.87", "C 1.23 -0.72 -2.87", "C -1.23 0.71 -2.87", "C 0.01 -1.43 -2.87", "C 2.46 1.42 -2.82", "C -2.46 -1.43 -2.82", "C 0.00 2.84 -2.85", "C 2.46 -1.43 -2.85", "C -2.46 1.42 -2.85", "C 0.00 -2.85 -2.85"]}}, "lone_adatom": {"binding_against_the_free_atom_eV": {"r²SCAN+rVV10": 0.65, "PBEsol": 1.45, "rev-vdW-DF2": 0.86}, "in_r²SCAN+rVV10": {"each_atom's_nearest_in_the_slab_ang": ["C 2.36, C 2.36, C 2.40, C 2.40, C 2.40, C 2.40"], "heights_over_the_clean_slab's_highest_atom_but_H_ang": [1.91], "largest_move_of_a_slab_atom_but_H_ang": 0.03, "bader_charge_e": 0.33, "atoms'_Hirshfeld_moments_muB": [3.9], "moment_of_the_cell_muB": 4.0, "work_function_eV": 4.28}}, "free_atom's_unpaired_electrons": {"r²SCAN+rVV10": 4.0, "PBEsol": 4.0, "rev-vdW-DF2": 4.0}, "bulk_metal_cohesive_energy_eV": {"r²SCAN+rVV10": 4.88, "PBEsol": 5.66, "rev-vdW-DF2": 5.03}, "clean_slab_in_r²SCAN+rVV10": {"work_function_eV": 4.27}, "run_times": ["relaxations with a learned potential, and not DFT, 5 runs (51 to 52 atoms): 1 to 6 s each on one shared H100.", "search for a cluster's structures on the learned potential PET-MAD-S v1.6.0, 2 runs (51 to 52 atoms): 109 to 120 s each on 8 vCPUs (AMD EPYC, Intel Xeon).", "search for a cluster's structures on the learned potential PET-OMat-S v1.0.0, 2 runs (51 to 52 atoms): 90 to 115 s each on 8 vCPUs (AMD EPYC, Intel Xeon).", "r²SCAN+rVV10 points of a first look at a cluster, in the DFT code, 8 runs (51 to 52 atoms): 66 to 701 s each on 8 vCPUs (AMD EPYC, AMD EPYC 9755, Intel Xeon).", "r²SCAN+rVV10 points of a first look at a cluster (first steps chosen on PET-MAD-S v1.6.0, corrected to them), in the DFT code, 7 runs (51 to 52 atoms): 75 to 154 s each on 8 vCPUs (AMD EPYC, AMD EPYC 9755).", "r²SCAN+rVV10 points of a first look at a cluster (first steps chosen on PET-OMat-S v1.0.0, corrected to them), in the DFT code, 6 runs (51 to 52 atoms): 62 to 280 s each on 8 vCPUs (AMD EPYC, AMD EPYC 9755, Intel Xeon).", "r²SCAN+rVV10 points that relax a cluster (first steps chosen on PET-OMat-S v1.0.0, corrected to them), in the DFT code, 5 runs (51 to 52 atoms): 51 to 548 s each on 8 vCPUs (AMD EPYC, AMD EPYC 9755, Intel Xeon).", "r²SCAN+rVV10 points that relax a cluster, in the DFT code (52 atoms): 448 s on 8 vCPUs (AMD EPYC 9755).", "r²SCAN+rVV10 points that relax a cluster (first steps chosen on PET-MAD-S v1.6.0, corrected to them), in the DFT code, 4 runs (51 to 52 atoms): 219 to 515 s each on 8 vCPUs (AMD EPYC 9755, Intel Xeon).", "r²SCAN+rVV10 points that relax a cluster, with the search for lower states (first steps chosen on PET-OMat-S v1.0.0, corrected to them), in the DFT code, 2 runs (51 to 52 atoms): 512 to 711 s each on 16 vCPUs (Intel Xeon).", "r²SCAN+rVV10 points that relax a cluster, with the search for lower states (first steps chosen on PET-MAD-S v1.6.0, corrected to them), in the DFT code, 2 runs (52 atoms): 840 to 1,492 s each on 16 vCPUs (Intel Xeon).", "PBEsol points that relax a cluster, with the search for lower states (first steps chosen on PET-OMat-S v1.0.0, corrected to them), in the DFT code, 2 runs (51 to 52 atoms): 150 to 260 s each on 16 vCPUs (Intel Xeon, Intel Xeon 6975P-C).", "rev-vdW-DF2 points that relax a cluster, with the search for lower states (first steps chosen on PET-OMat-S v1.0.0, corrected to them), in the DFT code, 2 runs (51 to 52 atoms): 281 to 303 s each on 16 vCPUs (AMD EPYC).", "r²SCAN+rVV10 single points of a cluster lifted off its slab, with the search for lower states, in the DFT code, 2 runs (2 atoms): 154 to 602 s each on 8 vCPUs (AMD EPYC, Intel Xeon).", "PBEsol points that relax a cluster, with the search for lower states (first steps chosen on PET-MAD-S v1.6.0, corrected to them), in the DFT code (52 atoms): 278 s on 16 vCPUs (Intel Xeon 6975P-C).", "rev-vdW-DF2 points that relax a cluster, with the search for lower states (first steps chosen on PET-MAD-S v1.6.0, corrected to them), in the DFT code (52 atoms): 327 s on 16 vCPUs (AMD EPYC).", "r²SCAN+rVV10 scan of a sheet's lattice constant in the DFT code (2 atoms): 6 s on 8 vCPUs (AMD EPYC).", "r²SCAN+rVV10 relaxation of a clean slab (50 atoms): 83 s on 16 vCPUs (AMD EPYC).", "test of whether clusters break a slab's bonds, on the learned potential PET-MAD-S v1.6.0 (54 atoms): 131 s on 4 vCPUs (AMD EPYC).", "test of whether clusters break a slab's bonds, on the learned potential PET-OMat-S v1.0.0 (54 atoms): 113 s on 4 vCPUs (AMD EPYC).", "drawing of a cluster's random starts, 14 runs (51 to 56 atoms): 2 to 4 s each on 4 vCPUs (AMD EPYC, Intel Xeon).", "PBEsol scan of a sheet's lattice constant in the DFT code (2 atoms): 5 s on 8 vCPUs (AMD EPYC).", "PBEsol relaxation of a clean slab, 2 runs (50 atoms): 5 to 56 s each on 16 vCPUs (AMD EPYC).", "rev-vdW-DF2 scan of a sheet's lattice constant in the DFT code (2 atoms): 8 s on 8 vCPUs (AMD EPYC).", "rev-vdW-DF2 relaxation of a clean slab, 2 runs (50 atoms): 7 to 63 s each on 16 vCPUs (AMD EPYC).", "r²SCAN+rVV10 single point of a clean slab, with the search for lower states, in the DFT code (50 atoms): 69 s on 16 vCPUs (AMD EPYC).", "r²SCAN+rVV10 states of a free atom in the DFT code (1 atoms): 74 s on 8 vCPUs (AMD EPYC).", "r²SCAN+rVV10 relaxation of a bulk metal in the DFT code (1 atoms): 10 s on 8 vCPUs (AMD EPYC).", "PBEsol single point of a clean slab, with the search for lower states, in the DFT code (50 atoms): 43 s on 16 vCPUs (AMD EPYC).", "PBEsol states of a free atom in the DFT code (1 atoms): 20 s on 8 vCPUs (AMD EPYC).", "PBEsol relaxation of a bulk metal in the DFT code (1 atoms): 8 s on 8 vCPUs (AMD EPYC).", "rev-vdW-DF2 single point of a clean slab, with the search for lower states, in the DFT code (50 atoms): 51 s on 16 vCPUs (AMD EPYC).", "rev-vdW-DF2 states of a free atom in the DFT code (1 atoms): 234 s on 8 vCPUs (AMD EPYC).", "rev-vdW-DF2 relaxation of a bulk metal in the DFT code (1 atoms): 9 s on 8 vCPUs (AMD EPYC)."]}